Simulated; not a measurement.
{"material": "amorphous Si₈₀Al₂₀ oxynitride with 32% N", "family": "silicate, aluminate and oxynitride glasses", "design": {"Al": 20, "Mg": 0, "Sr": 0, "La": 0, "Y": 0, "Sc": 0, "Ta": 0, "Ti": 0, "nitrogen": 32}, "nominal_atomic_percent": {"Si": 30.33, "Al": 7.58, "O": 42.22, "N": 19.87}, "method": "One small cell of this glass, which a learned potential quenched from the melt. r²SCAN in the DFT code relaxed the atoms without spin, in a cell whose volume the potential had set, and HSE06 was run on the result. A gap lies between a cell's highest filled and lowest empty levels at Γ, so tail and defect states count. The formation energy is from the elements' crystals and O₂ and N₂ molecules, with no correction. The quench is many orders of magnitude faster than any real melt's, and the glass has no hydrogen or pores, so a deposited film may be denser or lighter. This composition may crystallise, unmix or lose nitrogen when it is really melted.", "check_against_measurements": "None of these values has been checked against measurements.", "atoms_in_the_cell": {"Al": 6, "N": 16, "O": 35, "Si": 25}, "shows_crystalline_order": false, "formation_energy_ev_per_atom": -2.271, "r2scan_gap_ev": 4.113, "hse06_gap_ev": 5.104, "relaxation": {"converged": true, "steps": 5, "energy_change_ev": -0.087, "largest_force_left_ev_per_angstrom": 0.045}, "structure_from_the_learned_potential": {"cubic_cell_side_angstrom": 10.151, "positions_angstrom": {"Al": [[3.636, 2.122, 9.188], [5.797, 2.652, 5.304], [5.077, 1.466, 2.841], [0.458, 9.475, 1.278], [7.072, 8.404, 7.056], [3.742, 4.461, 0.369]], "N": [[2.264, 2.397, 8.016], [5.878, 8.557, 3.578], [7.414, 6.887, 1.644], [4.464, 0.447, 9.16], [1.951, 6.262, 4.003], [6.721, 6.623, 6.83], [7.42, 1.696, 9.03], [6.159, 1.533, 1.25], [8.886, 2.363, 2.14], [9.194, 0.058, 0.396], [1.122, 0.987, 1.608], [1.293, 3.614, 2.621], [9.653, 2.341, 7.196], [7.375, 4.069, 8.268], [7.167, 4.067, 0.921], [5.497, 9.27, 6.642]], "O": [[8.887, 6.372, 8.152], [9.513, 5.65, 0.326], [1.575, 1.837, 5.471], [0.518, 8.513, 4.618], [0.946, 8.054, 2.047], [3.452, 1.997, 2.9], [4.482, 9.981, 1.764], [3.605, 8.113, 8.326], [5.576, 0.808, 4.429], [8.998, 4.958, 2.732], [3.003, 0.113, 6.857], [0.052, 2.578, 9.818], [7.182, 6.387, 4.26], [6.548, 9.181, 0.137], [2.856, 2.84, 0.513], [7.72, 9.107, 5.472], [0.641, 4.55, 8.375], [3.153, 4.325, 4.658], [5.972, 4.361, 5.527], [4.977, 3.38, 9.571], [8.071, 9.214, 8.208], [6.508, 6.489, 9.402], [4.246, 2.304, 6.119], [4.593, 6.522, 5.073], [9.641, 3.258, 4.637], [3.406, 5.632, 9.325], [3.513, 4.988, 1.995], [6.287, 2.838, 3.385], [9.483, 0.667, 4.877], [3.1, 8.534, 3.371], [7.18, 2.062, 6.221], [1.222, 6.988, 8.905], [8.55, 8.661, 3.231], [4.857, 7.559, 1.272], [2.638, 6.147, 6.799]], "Si": [[4.176, 9.542, 7.723], [6.103, 5.917, 5.422], [7.354, 5.786, 8.116], [0.679, 2.927, 8.343], [7.948, 0.071, 9.426], [2.818, 1.723, 6.525], [2.757, 6.714, 8.344], [1.591, 7.838, 3.516], [9.778, 3.563, 3.054], [5.381, 0.269, 0.42], [2.189, 2.259, 1.962], [5.992, 9.527, 5.038], [7.28, 7.587, 3.202], [6.313, 7.46, 0.507], [10.115, 2.012, 5.561], [6.662, 3.248, 9.614], [4.5, 8.527, 2.57], [3.113, 5.857, 5.281], [2.454, 4.772, 3.207], [9.201, 9.274, 4.596], [9.812, 1.599, 0.899], [8.259, 5.385, 1.345], [7.185, 2.702, 2.01], [7.94, 2.54, 7.536], [0.017, 5.893, 9.005]]}}, "structure_relaxed_by_dft": {"cubic_cell_side_angstrom": 10.151, "positions_angstrom": {"Al": [[3.626, 2.118, 9.18], [5.792, 2.654, 5.337], [5.075, 1.469, 2.839], [0.403, 9.468, 1.326], [7.075, 8.41, 7.058], [3.74, 4.453, 0.376]], "N": [[2.253, 2.364, 8.017], [5.871, 8.554, 3.58], [7.443, 6.907, 1.654], [4.458, 0.449, 9.143], [1.969, 6.26, 3.998], [6.711, 6.637, 6.836], [7.423, 1.717, 9.03], [6.135, 1.534, 1.257], [8.875, 2.361, 2.147], [9.175, 0.067, 0.397], [1.103, 0.976, 1.613], [1.293, 3.605, 2.628], [9.644, 2.36, 7.194], [7.368, 4.082, 8.252], [7.178, 4.069, 0.916], [5.499, 9.277, 6.641]], "O": [[8.908, 6.369, 8.115], [9.513, 5.654, 0.31], [1.567, 1.849, 5.469], [0.526, 8.539, 4.612], [0.928, 8.027, 2.037], [3.442, 1.984, 2.905], [4.468, 9.978, 1.759], [3.605, 8.106, 8.306], [5.564, 0.813, 4.435], [9.001, 4.953, 2.731], [2.991, 0.092, 6.83], [0.043, 2.569, 9.819], [7.2, 6.399, 4.276], [6.534, 9.196, 0.13], [2.857, 2.823, 0.518], [7.727, 9.091, 5.47], [0.661, 4.54, 8.388], [3.168, 4.325, 4.654], [6.019, 4.358, 5.557], [4.981, 3.371, 9.565], [8.066, 9.223, 8.216], [6.545, 6.506, 9.411], [4.245, 2.297, 6.161], [4.606, 6.508, 5.076], [9.628, 3.266, 4.639], [3.428, 5.634, 9.328], [3.528, 4.966, 2.01], [6.266, 2.847, 3.378], [9.477, 0.68, 4.87], [3.092, 8.529, 3.352], [7.165, 2.037, 6.249], [1.229, 6.984, 8.894], [8.555, 8.691, 3.221], [4.874, 7.552, 1.268], [2.653, 6.129, 6.794]], "Si": [[4.16, 9.539, 7.704], [6.112, 5.914, 5.43], [7.372, 5.791, 8.098], [0.682, 2.915, 8.351], [7.935, 0.09, 9.423], [2.806, 1.709, 6.52], [2.766, 6.702, 8.331], [1.581, 7.828, 3.51], [9.778, 3.554, 3.057], [5.364, 0.277, 0.415], [2.181, 2.247, 1.967], [5.994, 9.539, 5.045], [7.288, 7.599, 3.221], [6.334, 7.474, 0.516], [10.111, 2.025, 5.566], [6.667, 3.263, 9.604], [4.495, 8.523, 2.561], [3.131, 5.849, 5.277], [2.459, 4.762, 3.214], [9.207, 9.289, 4.59], [9.8, 1.607, 0.899], [8.278, 5.389, 1.338], [7.168, 2.707, 2.01], [7.941, 2.555, 7.533], [0.026, 5.885, 8.986]]}}, "run_times": ["a learned potential's quench at 7 K/ps in LAMMPS, 4 melts to a run, 4 runs (398 to 401 atoms): 4,118 to 4,411 s each on 4 vCPUs (AMD EPYC).", "a learned potential's quench of 6 small cells in LAMMPS (79 atoms): 279 s on 4 vCPUs (AMD EPYC).", "r²SCAN relaxation, 6 runs (79 to 82 atoms): 23 to 38 s each on 16 vCPUs (Intel Xeon).", "r²SCAN single point, 6 runs (79 to 82 atoms): 7 to 19 s each on 16 vCPUs (Intel Xeon).", "HSE06 single point, 6 runs (79 to 82 atoms): 22 to 37 s each on 16 vCPUs (Intel Xeon)."]}